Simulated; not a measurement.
{"reaction": "Ru(cyclo[CHCHCHCHN])(EtCp) + Si(OH)(NH2)3 → Ru(OSi(NH2)3)(EtCp) + cyclo[CHCHCHCHNH]", "site": "Si(OH)(NH2)3 stands for a silanol on nitride. The surface is silicon nitride.", "what": "Exchange. It breaks Ru–N and H–O, and makes Ru–O and H–N.", "abbreviations": {"EtCp": "ethylcyclopentadienyl, C7H9"}, "about": "In area-selective deposition, unwanted growth often starts at a few sites or flaws of the surface that should stay bare. This is one first reaction at such a site, of a precursor, a fragment of one, an inhibitor, a co-reactant or a by-product. The second reactant is a small molecule that stands for one site of a surface, and its other groups only cap the bonds that would go on into the solid. It's free in the gas, so it lacks the solid's stiffness, crowding and neighbouring sites, and a cap that bends round and binds can set a value or a trend. Each molecule is taken as a monomer, though some dimerise, as many of Al's do. The entropies and rates are those of two free molecules, so they don't give a chance of sticking to a surface. The reaction was listed by rule, so the same pair may react faster in another way, and its molecules may never have been made. A complex may be held by a cap, and needn't be the lowest. Formulas show which atoms were joined at the start, and no multiple bonds.", "method": {"program": "PySCF 2.15.1, in Gaussian basis sets with density fitting. Elements beyond Kr have scalar-relativistic core potentials, and lighter ones no relativity.", "search": "The learned potential OrbMol-v2 searched each molecule's shapes, conformers and spins. It sought the path from random guesses with the bonds half made, and by drawing the free molecules together, and followed each saddle down on both sides. Isomers of one complex are taken to interconvert freely.", "structures": "The lowest few forms of each molecule and the lowest path's saddles were relaxed in ωB97X-D3(BJ), in def2-TZVP with def2-SVP on C and H. So were that path's intermediates, and the reactants' complex and the deepest one where the potential binds them by over 34 kJ/mol, in one whole spin. That functional also gave the harmonic vibrations (by finite differences), the dipoles, the Mayer bond orders and the Hirshfeld charges, whose free atoms are spherical, spin-restricted Hartree–Fock ones.", "energies": "Single points on those structures in def2-TZVPD, with no counterpoise correction. ωB97M-V is the main method, and each molecule has the spin that is lowest in it. Open shells are unrestricted, and so is a singlet saddle, pair's complex or molecule with a partly filled d shell, where ωB97X-D3(BJ) finds that lower. Those states were tested for stability only in that functional, from which the others start. The d⁰ molecules of Cr, Ru and Os were tested too, unless a doubt says otherwise, but are taken as open shells only where all four functionals prefer that by 8 kJ/mol or more, since exact exchange favours it. Other singlet molecules are restricted and untested. r²SCAN has no exact exchange, and usually puts barriers too low. Spin–orbit coupling is left out, but for the levels of free O, OH and halogen atoms, which are from separate first-order PBE0 runs in our DFT code.", "thermal_terms": "Ideal gases at 1 bar, of rigid rotors with unscaled harmonic vibrations, each in one conformer. The entropy of modes under about 100 cm⁻¹ is damped by Grimme's formula. All the methods share these terms.", "rates": "Transition-state theory from the free reactants over each saddle, with Eckart's tunnelling. That is in series with their meeting, as hard spheres 5 Å across, and with the products' parting, by detailed balance with such a meeting (or for a single product, with its falling apart at kT/h). They're forward rates, in the limit of high pressure, with any complex in a steady state. An error of 10 kJ/mol changes one eightfold at 300 °C. The shared entropies' error can be tenfold too, and isn't in the spread."}, "known_errors": ["Against measurements on small molecules, ωB97M-V missed three of our five marks. Its reaction enthalpies are off by 7 kJ/mol on average (8%) in 27 cases with no transition metal, which passed, and by 20 (24%) in 14 with one, which missed. Its 16 rates of abstraction are off threefold on average, which passed. Its 12 other rates are off twentyfold, and their changes between like cases by 106%, which missed. The worst are its only two of transition metals: Ti(NMe2)4 with NH3 is ten million times too slow, for no known reason, and Fe(CO)4 with H2, which changes spin, 20,000 times too fast. Its 20 activation energies are off by 7 kJ/mol (42%), which missed. In that order CCSD(T), which lacks that Ti case, is off by 6%, 16%, elevenfold, eightfold and 21%. Four more cases have no calculated rate. Nearly all the rates are of silanes and germanes, and none is of Mo, W, Ru, Rh or Ir, nor of an exchange between centres, a silylation, an addition to an oxo or a transfer of O.", "In 47 random cases with a rate, most of them small, a separate search from other random starts gave one over ten times higher in 1 (2%), by 300,000 times, and over ten times lower in 2.", "DFT refines only the potential's lowest saddle for a stage, unless that fails. ", "No site's model was checked against a measurement on a surface. So a small difference between two sites may be chance."], "molecules": {"Ru(cyclo[CHCHCHCHN])(EtCp)": {"spin": "singlet", "reacting_bonds": ["Ru–N 2.18 Å, order 0.42"], "charges_e": ["Ru +0.31"], "dipole_D": 1.69, "symmetry_number": 1}, "Si(OH)(NH2)3": {"spin": "singlet", "reacting_bonds": ["H–O 0.96 Å, order 0.94"], "dipole_D": 1.44, "symmetry_number": 1}, "Ru(OSi(NH2)3)(EtCp)": {"spin": "singlet", "reacting_bonds": ["Ru–O 2.02 Å, order 0.55"], "charges_e": ["Ru +0.34"], "dipole_D": 2.64, "symmetry_number": 1}, "cyclo[CHCHCHCHNH]": {"spin": "singlet", "reacting_bonds": ["H–N 1.00 Å, order 0.99"], "dipole_D": 1.93, "symmetry_number": 2}}, "reaction_enthalpy_at_298_K_kJ_mol": {"ωB97M-V": 102.1, "PW6B95-D3(BJ)": 101.0, "PBE0-D3(BJ)": 98.1, "r²SCAN-D4": 89.6, "range": "12.5 kJ/mol, 13% of their mean size", "signs": "agree"}, "of_which_zero_point_kJ_mol": 2.2, "reaction_entropy_at_298_K_J_mol_K": -4.1, "ωB97M-V_reaction_free_energy_at_1_bar_kJ_mol": {"100 °C": 104.2, "200 °C": 105.6, "300 °C": 107.1, "400 °C": 108.9}, "paths": [{"whole_spin": "singlet", "tries": 248, "path": "The lowest found. A lower one may exist.", "stages": [{"saddle_between": "the reactants' complex and the products' complex, by descents on the potential, whose saddle is like this one", "imaginary_mode_cm-1": "976i", "enthalpy_over_the_free_reactants_at_298_K_kJ_mol": {"ωB97M-V": 72.2, "PW6B95-D3(BJ)": 78.3, "PBE0-D3(BJ)": 66.5, "r²SCAN-D4": 59.2, "range": "19.1 kJ/mol, 28% of their mean size", "signs": "agree"}, "of_which_zero_point_kJ_mol": -5.7, "entropy_at_298_K_J_mol_K": -197.9, "parting": ["Ru–N 2.24 Å, order 0.32", "H–O 1.20 Å, order 0.52"], "forming": ["Ru–O 2.27 Å, order 0.33", "H–N 1.30 Å, order 0.42"], "other_bonds_between_the_two": ["Ru–N 2.19 Å, order 0.41"], "charge_on_the_first_reactants_atoms_e": -0.01, "structure_Å": "Ru 0.00 0.00 0.00; C 2.46 -1.66 2.39; H 1.96 -2.58 2.75; H 3.44 -1.60 2.88; H 1.87 -0.79 2.71; C 2.61 -1.67 0.87; H 3.19 -0.79 0.56; H 3.19 -2.56 0.56; C 1.31 -1.66 0.12; C 0.02 -2.02 0.63; H -0.19 -2.34 1.65; C -0.96 -1.85 -0.42; H -2.02 -2.09 -0.36; C -0.25 -1.39 -1.58; H -0.70 -1.12 -2.54; C 1.14 -1.28 -1.27; H 1.94 -0.97 -1.94; C 3.65 1.94 0.34; H 4.69 1.99 0.00; C 3.17 2.11 1.68; H 3.77 2.31 2.57; C 1.81 1.99 1.64; H 1.09 2.07 2.45; N 1.40 1.72 0.34; C 2.55 1.71 -0.44; H 2.46 1.55 -1.52; N -2.57 3.46 0.56; H -2.01 4.28 0.36; H -3.42 3.66 1.05; Si -2.04 1.90 0.14; N -3.40 1.00 -0.36; H -4.09 1.46 -0.93; H -3.26 0.04 -0.65; N -1.33 0.94 1.47; H -0.84 1.47 2.18; H -1.96 0.30 1.93; O -0.73 1.99 -0.82; H 0.32 2.11 -0.26"}], "lowest_complexes_found": [{"what": "the reactants' complex", "enthalpy_over_the_free_reactants_at_298_K_kJ_mol": {"ωB97M-V": -43.9, "PW6B95-D3(BJ)": -42.0, "PBE0-D3(BJ)": -46.5, "r²SCAN-D4": -45.0, "range": "4.5 kJ/mol, 10% of their mean size", "signs": "agree"}, "entropy_at_298_K_J_mol_K": -187.0, "parting": ["Ru–N 2.17 Å, order 0.39", "H–O 0.98 Å, order 0.92"], "forming": ["Ru–O 4.14 Å, order 0.00", "H–N 1.85 Å, order 0.04"], "charge_on_the_first_reactants_atoms_e": 0.07}]}], "rates": {"°C": [100, 200, 300, 400], "log10_rate_constant_cm3_per_molecule_and_s": {"ωB97M-V": [-27.0, -24.8, -23.3, -22.3], "PW6B95-D3(BJ)": [-27.8, -25.4, -23.9, -22.7], "PBE0-D3(BJ)": [-26.2, -24.1, -22.8, -21.8], "r²SCAN-D4": [-25.2, -23.3, -22.1, -21.3], "range": [2.6, 2.1, 1.8, 1.4]}, "ωB97M-V_log10_chance_per_collision": [-17.4, -15.2, -13.8, -12.8], "ωB97M-V_limited_at_300_°C_by": "a saddle", "ωB97M-V_tunnelling_factor_at_the_highest_saddle": [1.0, 1.0, 1.0, 1.0]}, "doubts": ["Some of these results are doubtful; see the notes after them."], "notes_on_the_results": {"doubts": ["In the product the new group has bent back and binds the metal again (Ru–N 2.20 Å, order 0.39), which lowers its enthalpy and entropy. A surface may not allow that, unless it's by a neighbouring group of the site itself.", "The highest saddle is also held by another of the model's groups (Ru–N 2.19 Å, order 0.41). Unless that is a neighbouring group of the site itself, a surface may not offer it, so the saddle may lie too low.", "On the potential the singlet saddle's descent towards the reactants stops in a strained form, about 21 kJ/mol over them. The way between the two wasn't sought, so the barrier may be higher."]}, "run_times": ["search over shapes, conformers and spins, with the learned potential OrbMol-v2, 2 runs (26 to 28 atoms): 200 to 272 s each on 16 vCPUs (AMD EPYC).", "ωB97X-D3(BJ) relaxations and vibrations, and single points in four functionals, in PySCF, 2 runs (12 to 26 atoms): 212 to 8,035 s each on 8 vCPUs (AMD EPYC).", "search over shapes, conformers and spins, with the learned potential OrbMol-v2, 2 runs (10 to 12 atoms): 25 to 26 s each on 4 vCPUs (AMD EPYC, Intel Xeon).", "ωB97X-D3(BJ) relaxations and vibrations, and single points in four functionals, in PySCF (28 atoms): 6,137 s on 16 vCPUs (Intel Xeon).", "ωB97X-D3(BJ) relaxations and vibrations, and single points in four functionals, in PySCF (10 atoms): 237 s on 4 vCPUs (AMD EPYC).", "search for a reaction's path, with the learned potential OrbMol-v2, 2 runs (38 atoms): 3,807 to 4,156 s each on 16 vCPUs (AMD EPYC).", "ωB97X-D3(BJ) saddle search and vibrations, and single points in four functionals, in PySCF (38 atoms): 8,331 s on 32 vCPUs (Intel Xeon).", "ωB97X-D3(BJ) relaxation of a complex, its vibrations, and single points in four functionals, in PySCF (38 atoms): 9,285 s on 32 vCPUs (AMD EPYC).", "search for forms with a further donor on the metal, with the learned potential OrbMol-v2 (28 atoms): 44 s on 8 vCPUs (Intel Xeon)."]}